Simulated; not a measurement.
{"material": "Fm-3m CdO(100) on P2/c YTaO₄(11-1)", "family": "junctions of semiconductors and insulators", "design": {"substrate": "YTaO4", "film": "CdO", "fit": 1}, "method": "One abrupt interface between two stoichiometric slabs in vacuum, at 0 K, with the film strained to the substrate. Indices are on the axes of each space group's standard setting. Each crystal was relaxed beforehand in r²SCAN+rVV10 in VASP. The learned potential PET-MAD ranked its faces and endings, and with D3 chose the arrangement, and but for magnetic metals and some other magnets set the film's thinning and inner displacements and each slab's far face, which DFT holds as they are. r²SCAN+rVV10 in our DFT code (PAW, 480 eV, dipole correction) relaxed up to 6 Å on each side of the interface, and the same atoms of each slab alone, for up to three pairs of endings. The values are those of the pair with the highest work of separation less the cost of its two cuts, which is the potential's less what the bare slabs gain in DFT. Band edges are those of the unstrained bulk crystals in HSE06, plus any spin–orbit shift from r²SCAN in VASP, lined up by the atoms' potentials in each slab's middle, and followed to the interface along any field there.", "check_against_measurements": {"summary": "The valence offsets were compared with published measurements on 103 pairs, whatever face was measured, and the conduction offsets on 40, many of them derived from measured gaps. They were 0.91 and 0.93 eV off (root mean square). Half of the valence offsets were within 0.38 eV, but 19 missed by over 1 eV, and the worst by 3.9 eV. Sorted afterwards, those with a face that is said to be made neutral by a partly filled plane, or with a warning of a field, did no better than predicting no change, and those with a gap of over 6 eV were about 1.2 eV off. The work and the dipole are unchecked. About a fifth of the library was added after this comparison: most of its magnets, ordered alloys and semimetals, every crystal of over 24 atoms, and those with Pr, Nd or a noble gas.", "properties": {"valence offset": {"bar": "missed, with a mean error in a change of 0.92 eV, against a bar of 0.35 and 1.76 for predicting no change", "least_change_taken_as_resolved": "0.95 eV"}, "conduction offset": {"bar": "missed, with a mean error in a change of 0.70 eV, against a bar of 0.35 and 1.42 for predicting no change", "least_change_taken_as_resolved": "0.95 eV"}}}, "known_limit": "Our DFT code often warns that a k-mesh, which is shifted off Γ, lacks the crystal's symmetry. For 107 bulk crystals with that warning, the HSE06 gaps were within 0.1 eV of VASP's. Its effect on the slabs is untested.", "warnings": ["Nothing tests how far the two crystals would react in time, or whether this interface could be grown. Other faces, endings or oxygen contents can give very different values."], "caution": "Some of these results are doubtful; see the notes after them.", "substrate": {"formula": "YTaO4", "space_group": "P2/c", "lattice_lengths_A": [5.108, 5.432, 5.293], "face": "(11-1)", "cells_in_the_ending": 1, "outer_planes_before_relaxing": "O₃, Y₂TaO at 1.0 Å, TaO at 1.3 Å, O₃ at 2.0 Å", "on_the_relaxed_bare_face": "each element's outermost atom lies at a depth of 0.0 Å for O, 1.1 Å for Ta and 1.1 Å for Y", "hse06_gap_eV": 5.63, "r2scan_rvv10_gap_without_spin_orbit_coupling_eV": 4.56, "spin_orbit_coupling_included": true, "bare_ionisation_energy_eV": 8.23, "bare_electron_affinity_eV": 2.6}, "film": {"formula": "CdO", "space_group": "Fm-3m", "lattice_lengths_A": [4.706, 4.706, 4.706], "face": "(100)", "cells_in_the_ending": 1, "outer_planes_before_relaxing": "CdO, CdO at 2.4 Å", "on_the_relaxed_bare_face": "each element's outermost atom lies at a depth of 0.0 Å for O and 0.0 Å for Cd", "note": "The lattice lengths are the unstrained crystal's, and the bare levels the strained film's.", "hse06_gap_eV": 0.88, "r2scan_rvv10_gap_without_spin_orbit_coupling_eV": 0.06, "spin_orbit_coupling_included": true, "bare_ionisation_energy_eV": 5.69, "bare_electron_affinity_eV": 4.81}, "fit": "4 cells of CdO(100) on 1 of YTaO₄(11-1), with [01-1] along [101], in 46.2 Å² and 152 atoms; the film is strained by +4.3% and +0.0% in the plane and −1.8% along its normal", "values": {"valence_offset_eV": 0.71, "conduction_offset_eV": -4.04, "work_of_separation_J_per_m2": 1.31, "shortest_distance_across_A": 2.03, "interface_dipole_eV": -1.83, "alignment": "straddling (type I), with the lower conduction edge in CdO and the higher valence edge in CdO"}, "standard_errors": {}, "definitions": {"valence_offset_eV": "The film's valence edge less the substrate's.", "conduction_offset_eV": "The film's conduction edge less the substrate's.", "work_of_separation_J_per_m2": "The energy to part the interface into two relaxed slabs, with the film still strained.", "shortest_distance_across_A": "The shortest distance between an atom of the substrate and one of the film.", "interface_dipole_eV": "How far joining raises the film's levels against the substrate's, from where a common vacuum level puts them."}, "search": ["the learned potential PET-MAD, with D3's dispersion, relaxed 32 placings, and has a work of separation of 1.32 J/m² for this one", "YTaO₄ ends, before relaxing and in one cell of its face, in O₃, Y₂TaO at 1.0 Å, TaO at 1.3 Å, O₃ at 2.0 Å", "CdO ends, before relaxing and in one cell of its face, in CdO, CdO at 2.4 Å"], "other_endings": [], "bonding": "shortest distance across 2.03 Å (O–Ta, the film's atom first); contacts within 1.17 times their covalent radii and 0.7 Å of both atoms' shortest: O–Ta 2.2 per nm² at 2.03 Å, Cd–O 6.5 per nm² at 2.18–2.39 Å, O–Y 2.2 per nm² at 2.51 Å, Cd–Y 2.2 per nm² at 3.42 Å", "structure": {"cell_A": [[6.925, 0.0, 0.0], [3.324, 6.674, 0.0], [0.0, 0.0, 53.76]], "symbols": "O O O O Ta Y Y Ta O O O O O O O O Ta Y Y Ta O O O O O O O O Ta Y Y Ta O O O O O O O O Ta Y Y Ta O O O O O O O O Ta Y Y Ta O O O O O O O O Ta Y Y Ta O O O O Cd O Cd O Cd O Cd O Cd O Cd O Cd O Cd O Cd O Cd O Cd O Cd O Cd O Cd O Cd O Cd O Cd O Cd O Cd O Cd O Cd O Cd O Cd O Cd O Cd O Cd O Cd O Cd O Cd O Cd O Cd O Cd O Cd O Cd O Cd O Cd O Cd O Cd O Cd O Cd O", "substrate_atoms": 72, "positions_from_the_learned_potential_A": [[7.84, 4.75, 6.58], [4.75, 5.14, 6.99], [6.84, 0.86, 6.88], [2.74, 1.31, 7.31], [6.52, 4.1, 7.7], [4.83, 0.47, 7.71], [3.0, 3.63, 7.78], [1.3, 0.18, 7.83], [5.1, 2.73, 7.69], [7.83, 3.15, 8.66], [6.47, 5.69, 8.75], [2.85, 5.72, 8.8], [1.21, 0.61, 9.79], [4.78, 0.8, 9.97], [3.31, 3.15, 10.0], [6.01, 3.63, 10.65], [9.76, 6.23, 10.7], [8.12, 2.7, 10.84], [6.3, 5.94, 10.97], [4.66, 2.43, 11.07], [8.4, 5.03, 11.13], [4.21, 5.48, 11.74], [6.34, 1.23, 11.8], [2.94, 1.34, 11.96], [4.54, 2.9, 12.99], [8.07, 3.02, 13.15], [6.59, 5.44, 13.21], [9.34, 5.88, 13.83], [2.84, 1.82, 13.88], [4.5, 4.99, 14.0], [6.3, 1.51, 14.1], [7.96, 4.67, 14.23], [1.47, 0.62, 14.27], [4.21, 1.06, 14.9], [2.74, 3.48, 14.96], [6.27, 3.6, 15.12], [7.86, 5.16, 16.14], [4.46, 5.27, 16.31], [6.59, 1.02, 16.37], [2.41, 1.46, 16.99], [6.16, 4.08, 17.04], [4.5, 0.57, 17.16], [2.7, 3.76, 17.26], [1.04, 0.25, 17.38], [4.79, 2.87, 17.43], [7.53, 3.31, 18.05], [6.06, 5.74, 18.11], [9.59, 5.85, 18.28], [0.94, 0.74, 19.3], [4.46, 0.86, 19.45], [2.98, 3.3, 19.51], [5.73, 3.72, 20.12], [9.51, 6.32, 20.21], [7.83, 2.84, 20.31], [6.03, 6.0, 20.47], [4.36, 2.53, 20.5], [8.12, 5.14, 20.58], [3.93, 5.58, 21.25], [6.06, 1.31, 21.25], [2.62, 1.42, 21.39], [4.25, 2.98, 22.4], [7.84, 3.15, 22.56], [6.36, 5.56, 22.77], [9.1, 5.98, 23.47], [2.47, 1.89, 23.28], [4.3, 5.03, 23.65], [5.9, 1.61, 23.46], [7.71, 4.72, 23.83], [1.08, 0.75, 23.85], [3.83, 1.12, 24.27], [2.52, 3.54, 24.37], [6.06, 3.59, 24.46], [1.38, 1.71, 47.17], [6.61, 0.04, 47.18], [6.61, 0.04, 44.89], [1.38, 1.71, 44.88], [1.38, 1.71, 42.6], [6.61, 0.04, 42.6], [6.61, 0.04, 40.29], [1.38, 1.71, 40.29], [1.38, 1.71, 37.98], [6.61, 0.04, 37.98], [6.61, 0.04, 35.67], [1.38, 1.71, 35.67], [1.38, 1.71, 33.36], [6.61, 0.04, 33.36], [6.61, 0.04, 31.05], [1.38, 1.71, 31.05], [1.42, 1.69, 28.81], [9.91, 6.64, 28.76], [6.5, 0.08, 26.45], [1.46, 1.76, 26.64], [4.85, 1.71, 47.17], [3.15, 0.04, 47.18], [3.15, 0.04, 44.89], [4.85, 1.71, 44.88], [4.85, 1.71, 42.6], [3.15, 0.04, 42.6], [3.15, 0.04, 40.29], [4.85, 1.71, 40.29], [4.85, 1.71, 37.98], [3.15, 0.04, 37.98], [3.15, 0.04, 35.67], [4.85, 1.71, 35.67], [4.85, 1.71, 33.36], [3.15, 0.04, 33.36], [3.15, 0.04, 31.05], [4.85, 1.71, 31.05], [4.85, 1.68, 28.82], [6.48, 6.64, 28.69], [2.99, 0.14, 26.31], [5.0, 1.66, 26.65], [4.78, 5.05, 47.17], [3.08, 3.38, 47.18], [3.08, 3.38, 44.89], [4.78, 5.05, 44.88], [4.78, 5.05, 42.6], [3.08, 3.38, 42.6], [3.08, 3.38, 40.29], [4.78, 5.05, 40.29], [4.78, 5.05, 37.98], [3.08, 3.38, 37.98], [3.08, 3.38, 35.67], [4.78, 5.05, 35.67], [4.78, 5.05, 33.36], [3.08, 3.38, 33.36], [3.08, 3.38, 31.05], [4.78, 5.05, 31.05], [4.76, 5.08, 28.71], [3.09, 3.47, 28.71], [3.27, 3.24, 26.45], [4.37, 5.24, 26.08], [8.24, 5.05, 47.17], [6.54, 3.38, 47.18], [6.54, 3.38, 44.89], [8.24, 5.05, 44.88], [8.24, 5.05, 42.6], [6.54, 3.38, 42.6], [6.54, 3.38, 40.29], [8.24, 5.05, 40.29], [8.24, 5.05, 37.98], [6.54, 3.38, 37.98], [6.54, 3.38, 35.67], [8.24, 5.05, 35.67], [8.24, 5.05, 33.36], [6.54, 3.38, 33.36], [6.54, 3.38, 31.05], [8.24, 5.05, 31.05], [8.23, 5.06, 28.77], [6.55, 3.49, 28.75], [6.64, 3.28, 26.54], [7.75, 5.19, 25.77]], "relaxed_positions_A": [[7.84, 4.75, 6.58], [4.75, 5.14, 6.99], [6.84, 0.86, 6.88], [2.74, 1.31, 7.31], [6.52, 4.1, 7.7], [4.83, 0.47, 7.71], [3.0, 3.63, 7.78], [1.3, 0.18, 7.83], [5.1, 2.73, 7.69], [7.83, 3.15, 8.66], [6.47, 5.69, 8.75], [2.85, 5.72, 8.8], [1.21, 0.61, 9.79], [4.78, 0.8, 9.97], [3.31, 3.15, 10.0], [6.01, 3.63, 10.65], [9.76, 6.23, 10.7], [8.12, 2.7, 10.84], [6.3, 5.94, 10.97], [4.66, 2.43, 11.07], [8.4, 5.03, 11.13], [4.21, 5.48, 11.74], [6.34, 1.23, 11.8], [2.94, 1.34, 11.96], [4.54, 2.9, 12.99], [8.07, 3.02, 13.15], [6.59, 5.44, 13.21], [9.34, 5.88, 13.83], [2.84, 1.82, 13.88], [4.5, 4.99, 14.0], [6.3, 1.51, 14.1], [7.96, 4.67, 14.23], [1.47, 0.62, 14.27], [4.21, 1.06, 14.9], [2.74, 3.48, 14.96], [6.27, 3.6, 15.12], [7.86, 5.16, 16.14], [4.46, 5.27, 16.31], [6.59, 1.02, 16.37], [2.41, 1.46, 16.99], [6.16, 4.08, 17.04], [4.5, 0.57, 17.16], [2.7, 3.76, 17.26], [1.04, 0.25, 17.38], [4.79, 2.87, 17.43], [7.53, 3.31, 18.05], [6.06, 5.74, 18.11], [9.59, 5.85, 18.28], [0.94, 0.74, 19.3], [4.46, 0.86, 19.46], [2.98, 3.31, 19.52], [5.73, 3.73, 20.13], [9.5, 6.33, 20.2], [7.82, 2.84, 20.3], [6.03, 6.01, 20.45], [4.35, 2.53, 20.51], [8.12, 5.15, 20.59], [3.92, 5.6, 21.26], [6.06, 1.33, 21.26], [2.62, 1.42, 21.39], [4.24, 2.99, 22.41], [7.83, 3.16, 22.57], [6.36, 5.57, 22.77], [9.08, 6.0, 23.5], [2.47, 1.9, 23.28], [4.28, 5.05, 23.61], [5.9, 1.63, 23.46], [7.69, 4.72, 23.82], [1.08, 0.76, 23.87], [3.82, 1.14, 24.29], [2.52, 3.55, 24.37], [6.06, 3.61, 24.48], [1.39, 1.7, 47.16], [6.61, 0.03, 47.18], [6.62, 0.03, 44.88], [1.39, 1.7, 44.87], [1.39, 1.7, 42.59], [6.62, 0.03, 42.59], [6.62, 0.03, 40.28], [1.39, 1.7, 40.28], [1.39, 1.7, 37.97], [6.62, 0.03, 37.97], [6.62, 0.03, 35.66], [1.39, 1.7, 35.66], [1.39, 1.7, 33.35], [6.62, 0.03, 33.35], [6.62, 0.03, 31.04], [1.39, 1.7, 31.04], [1.43, 1.67, 28.8], [9.91, 6.62, 28.77], [6.44, 0.02, 26.43], [1.5, 1.76, 26.65], [4.85, 1.7, 47.16], [3.15, 0.03, 47.18], [3.15, 0.03, 44.88], [4.85, 1.7, 44.87], [4.85, 1.7, 42.59], [3.16, 0.03, 42.59], [3.16, 0.03, 40.28], [4.85, 1.7, 40.28], [4.85, 1.7, 37.97], [3.16, 0.03, 37.97], [3.16, 0.03, 35.66], [4.85, 1.7, 35.66], [4.85, 1.7, 33.35], [3.16, 0.03, 33.35], [3.16, 0.03, 31.04], [4.85, 1.7, 31.04], [4.85, 1.67, 28.81], [6.49, 6.62, 28.7], [2.95, 0.11, 26.26], [5.04, 1.66, 26.65], [4.78, 5.03, 47.16], [3.08, 3.37, 47.18], [3.09, 3.36, 44.88], [4.78, 5.04, 44.87], [4.78, 5.04, 42.59], [3.09, 3.37, 42.59], [3.09, 3.37, 40.28], [4.78, 5.04, 40.28], [4.78, 5.04, 37.97], [3.09, 3.37, 37.97], [3.09, 3.37, 35.66], [4.78, 5.04, 35.66], [4.78, 5.04, 33.35], [3.09, 3.37, 33.35], [3.09, 3.37, 31.04], [4.78, 5.04, 31.04], [4.77, 5.07, 28.67], [3.11, 3.45, 28.72], [3.32, 3.21, 26.42], [4.37, 5.24, 26.11], [8.25, 5.03, 47.16], [6.55, 3.37, 47.18], [6.55, 3.36, 44.88], [8.24, 5.04, 44.87], [8.25, 5.04, 42.59], [6.55, 3.37, 42.59], [6.55, 3.37, 40.28], [8.25, 5.04, 40.28], [8.25, 5.04, 37.97], [6.55, 3.37, 37.97], [6.55, 3.37, 35.66], [8.25, 5.04, 35.66], [8.25, 5.04, 33.35], [6.55, 3.37, 33.35], [6.55, 3.37, 31.04], [8.25, 5.04, 31.04], [8.24, 5.04, 28.76], [6.57, 3.48, 28.76], [6.7, 3.25, 26.54], [7.76, 5.2, 25.8]], "largest_force_eV_per_A": 0.018}, "notes_on_the_results": {"warnings": ["r²SCAN all but closes CdO's gap, so its edges are less sure."]}, "run_times": ["structure search with the learned potential PET-MAD and D3 (152 atoms): 218 s on 16 vCPUs (Intel Xeon).", "r²SCAN+rVV10 potentials and edges of a bulk crystal in our DFT code, 2 runs (2 to 12 atoms): 4 to 6 s each on 16 vCPUs (AMD EPYC).", "HSE06 band edges of a bulk crystal in our DFT code, 2 runs (2 to 12 atoms): 5 to 12 s each on 16 vCPUs (AMD EPYC).", "r²SCAN+rVV10 relaxation of a slab in our DFT code, 3 runs (72 to 152 atoms): 75 to 1,592 s each on 16 vCPUs (AMD EPYC, Intel Xeon).", "r²SCAN+rVV10 single point of a slab in our DFT code, 3 runs (72 to 152 atoms): 41 to 191 s each on 16 vCPUs (AMD EPYC, Intel Xeon)."]}